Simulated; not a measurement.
{"series": "Local modes of B_Ge–P_Ge(0) across hosts", "what_changes": "the host", "about": "These values are gathered from the members' own records, and the series may have further members that aren't given here. A pair of members is compared in the methods that have both. The methods disagree on it if two put it in opposite orders, each by more than any stated margin, and it's otherwise too close to tell if one is within that margin. Signs are counted likewise. A percentage is null where the mean size is within the margin. Agreement between methods doesn't show that they're right.", "quantities": [{"quantity": "the harmonic wavenumber of the highest local vibrational mode of the defect's light atoms and their neighbours, in cm⁻¹", "methods_and_checks": ["Plane-wave PAW DFT in VASP, by finite displacements, in cells of 64 to 224 sites. Each method relaxes the defect itself, on one fixed lattice. A mode counts as local only outside the host's phonon bands, so a defect with none may still vibrate faster than one whose mode lies in a gap between them. Another method's value is for the mode that is highest in r²SCAN, though it may not be that method's own highest. It's r²SCAN's value times their ratio, which may be from a smaller cell or fewer k-points. A small v is a vacancy. For modes of heavier atoms, r²SCAN passed a check against 45 measured lines in semiconductors, with none in an oxide. It found no mode for one. Its harmonic values of the rest were 2.0% off on average and 9% at worst, and its changes between defects in one host were 8% off, with the right sign in 269 of the 270 that were over 3%. HSE06 was about 2% off, and PBEsol and RPBE 3 to 4% too low."], "members": [{"member": "SiGe, ordered as zinc blende (the real alloy is random)", "note": "In r²SCAN it lies 44% above the host's phonon bands. The light atom with the largest share is B (81%), which is nearest to Si at 2.10 Å and Si at 2.10 Å.", "r²SCAN": 601.0, "HSE06": 616.0, "PBEsol": 605.0, "RPBE": 610.0}, {"member": "germanium", "note": "In r²SCAN it lies 76% above the host's phonon bands. The light atom with the largest share is B (92%), which is nearest to P at 2.07 Å and Ge at 2.18 Å.", "r²SCAN": 522.0, "HSE06": 538.0, "PBEsol": 517.0, "RPBE": 529.0}], "agreement": {"margin": 10.0, "all methods": {"on_each_member's_sign": {"agree": 2, "disagree": 0}, "on_each_pair's_order": {"agree": 1, "disagree": 0}}, "HSE06 against r²SCAN": {"on_each_member's_sign": {"agree": 2, "disagree": 0}, "on_each_pair's_order": {"agree": 1, "disagree": 0}, "mean_difference": 15.5, "mean_absolute_difference_as_percent_of_the_mean_size": 2.8, "mean_absolute_difference_in_changes_between_members_as_percent_of_their_mean_size": 1.3}, "PBEsol against r²SCAN": {"on_each_member's_sign": {"agree": 2, "disagree": 0}, "on_each_pair's_order": {"agree": 1, "disagree": 0}, "mean_difference": -0.5, "mean_absolute_difference_as_percent_of_the_mean_size": 0.8, "mean_absolute_difference_in_changes_between_members_as_percent_of_their_mean_size": 11.4}, "RPBE against r²SCAN": {"on_each_member's_sign": {"agree": 2, "disagree": 0}, "on_each_pair's_order": {"agree": 1, "disagree": 0}, "mean_difference": 8.0, "mean_absolute_difference_as_percent_of_the_mean_size": 1.4, "mean_absolute_difference_in_changes_between_members_as_percent_of_their_mean_size": 2.5}}}]}